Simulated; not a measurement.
{"material": "amorphous As₁₃Ge₁₀Se₅₃.₁Te₂₃.₉", "family": "chalcogenide glasses", "design": {"Ge": 10, "As": 13, "Sb": 0, "Si": 0, "Ga": 0, "chalcogens": {"Se": 69, "Te": 31}}, "nominal_atomic_percent": {"As": 13, "Ge": 10, "Se": 53.13, "Te": 23.87}, "method": "One small cell of this glass, which a learned potential quenched from the melt. r²SCAN-D3 in the DFT code relaxed the atoms without spin, in a cell whose volume the potential had set, and HSE06 was run on the result. A gap lies between a cell's highest filled and lowest empty levels at Γ. The gap without tail states leaves about four orbitals per hundred atoms out of each band. The formation energy is from the elements' crystals, with no correction. The quench is many orders of magnitude faster than any real melt's, and the glass has no hydrogen or pores, so a deposited film may be denser or lighter. This composition may crystallise or unmix when it is really melted. In tests r²SCAN-D3 lowered the potential's resting cells by 20 to 75 meV/atom, so the potential's structures are approximate.", "check_against_measurements": "None of these values has been checked against measurements.", "atoms_in_the_cell": {"As": 10, "Ge": 8, "Se": 42, "Te": 19}, "shows_crystalline_order": false, "formation_energy_ev_per_atom": -0.033, "r2scan_gap_ev": 1.034, "r2scan_gap_without_tail_states_ev": 1.467, "hse06_gap_ev": 1.504, "hse06_gap_without_tail_states_ev": 1.937, "relaxation": {"converged": true, "steps": 44, "energy_change_ev": -3.014, "largest_force_left_ev_per_angstrom": 0.066}, "structure_from_the_learned_potential": {"cubic_cell_side_angstrom": 13.72, "positions_angstrom": {"As": [[1.996, 1.227, 10.009], [13.096, 13.348, 13.651], [2.711, 8.393, 6.666], [12.606, 12.89, 3.372], [11.515, 5.497, 7.569], [2.404, 0.64, 1.188], [5.071, 9.58, 0.389], [13.713, 2.17, 7.082], [7.851, 6.428, 0.811], [10.604, 10.109, 12.331]], "Ge": [[12.827, 9.291, 3.227], [9.069, 7.871, 8.625], [10.314, 7.652, 12.013], [4.122, 7.127, 12.353], [10.027, 10.777, 9.982], [3.818, 3.816, 11.276], [2.165, 3.247, 4.464], [9.887, 1.445, 0.11]], "Se": [[11.197, 8.051, 4.435], [2.158, 13.369, 8.158], [8.418, 10.392, 13.529], [1.149, 4.212, 6.394], [7.636, 10.907, 9.691], [3.68, 12.814, 13.505], [13.595, 2.281, 9.485], [5.598, 6.189, 6.87], [4.519, 3.646, 4.359], [11.038, 9.179, 8.54], [11.212, 0.229, 12.29], [10.237, 6.694, 0.486], [3.985, 7.116, 8.295], [11.174, 4.803, 9.881], [1.873, 6.819, 11.68], [4.442, 10.038, 6.26], [0.794, 1.563, 13.355], [4.694, 1.946, 12.502], [11.81, 11.043, 1.995], [1.335, 4.103, 2.394], [9.245, 6.124, 7.029], [7.164, 3.739, 8.946], [4.309, 7.336, 0.985], [3.472, 2.943, 9.102], [7.511, 4.051, 0.614], [5.486, 5.488, 11.326], [8.019, 6.248, 3.213], [6.179, 11.675, 3.285], [7.869, 0.355, 0.75], [1.747, 4.517, 12.253], [8.359, 7.134, 10.793], [4.861, 9.278, 11.704], [0.226, 7.728, 1.836], [12.73, 11.829, 5.542], [0.674, 10.284, 4.736], [12.238, 6.585, 11.035], [7.304, 9.33, 7.936], [10.838, 12.905, 9.264], [1.875, 0.876, 4.54], [3.907, 2.526, 0.902], [11.097, 2.291, 1.961], [2.951, 10.764, 0.697]], "Te": [[10.324, 0.489, 3.622], [0.429, 12.162, 11.525], [7.296, 0.048, 7.214], [13.422, 9.59, 11.894], [11.255, 3.057, 6.602], [7.561, 2.711, 6.629], [7.185, 8.62, 3.656], [1.287, 9.536, 8.602], [4.123, 0.349, 5.687], [3.861, 10.662, 3.849], [5.724, 0.494, 3.404], [7.882, 1.867, 10.532], [3.163, 11.365, 9.418], [13.253, 5.714, 3.248], [9.956, 12.91, 6.85], [9.172, 3.613, 12.401], [9.412, 9.857, 4.724], [7.689, 12.54, 12.374], [4.346, 6.169, 4.614]]}}, "structure_relaxed_by_dft": {"cubic_cell_side_angstrom": 13.72, "positions_angstrom": {"As": [[1.641, 0.96, 9.846], [12.608, 12.985, 13.055], [2.782, 8.672, 6.549], [12.764, 12.696, 2.747], [11.625, 5.692, 7.714], [1.984, 13.398, 1.111], [4.987, 9.281, 0.334], [0.015, 2.273, 6.64], [8.293, 6.987, 0.917], [10.334, 10.71, 12.233]], "Ge": [[13.128, 9.073, 3.364], [8.896, 7.977, 8.644], [10.493, 8.233, 11.949], [4.173, 6.714, 12.282], [9.653, 11.104, 9.838], [3.754, 3.292, 11.631], [2.294, 3.306, 4.35], [9.823, 1.622, 0.078]], "Se": [[11.491, 8.457, 5.014], [2.256, 13.191, 8.045], [8.261, 10.525, 13.486], [1.739, 3.994, 6.544], [7.253, 10.915, 9.647], [2.616, 11.777, 13.157], [13.383, 2.05, 9.001], [5.607, 6.507, 6.591], [4.445, 4.087, 3.661], [10.674, 9.497, 8.441], [10.971, 0.646, 11.962], [10.63, 7.17, 0.374], [3.82, 7.131, 8.07], [11.463, 4.871, 9.809], [1.876, 6.238, 11.936], [4.238, 10.609, 6.368], [0.556, 0.977, 13.392], [4.49, 1.204, 12.516], [12.307, 10.541, 1.721], [0.443, 3.583, 2.86], [9.224, 6.277, 7.017], [8.43, 4.07, 8.874], [4.663, 6.948, 0.9], [3.253, 2.724, 9.406], [7.751, 4.593, 0.693], [5.422, 4.972, 11.282], [8.596, 6.543, 3.253], [6.628, 11.76, 3.37], [7.747, 0.617, 0.678], [2.113, 4.212, 13.103], [8.591, 7.252, 10.91], [4.948, 8.86, 11.645], [0.486, 7.261, 2.389], [13.137, 12.079, 5.037], [0.993, 10.41, 4.593], [12.567, 7.619, 10.937], [6.985, 9.24, 7.995], [10.437, 13.154, 8.843], [2.521, 0.935, 4.165], [3.856, 1.228, 1.07], [10.854, 2.117, 2.152], [2.659, 9.837, 0.765]], "Te": [[10.397, 13.622, 3.339], [13.19, 11.854, 10.724], [6.667, 0.698, 8.32], [0.197, 9.508, 12.042], [11.446, 3.507, 6.106], [6.459, 3.288, 7.342], [7.532, 8.672, 4.038], [1.486, 9.346, 8.797], [4.515, 0.583, 5.773], [4.245, 11.019, 3.774], [6.649, 0.6, 4.1], [7.97, 2.242, 10.682], [3.246, 11.294, 9.483], [12.849, 5.458, 3.908], [8.842, 13.426, 6.895], [9.37, 3.938, 12.585], [9.768, 10.265, 4.686], [7.116, 12.607, 12.647], [4.451, 6.525, 4.329]]}}, "run_times": ["a learned potential's quench at 0.5 K/ps in LAMMPS, 4 melts to a run, 4 runs (399 to 401 atoms): 5,979 to 6,722 s each on 4 vCPUs (AMD EPYC).", "a learned potential's quench of 6 small cells in LAMMPS (79 atoms): 229 s on 4 vCPUs (AMD EPYC).", "r²SCAN-D3 relaxation, 6 runs (79 to 82 atoms): 330 to 1,426 s each on 16 vCPUs (AMD EPYC, Intel Xeon).", "r²SCAN-D3 single point, 6 runs (79 to 82 atoms): 12 to 28 s each on 16 vCPUs (AMD EPYC, Intel Xeon).", "HSE06 single point, 6 runs (79 to 82 atoms): 35 to 111 s each on 16 vCPUs (AMD EPYC, Intel Xeon)."]}